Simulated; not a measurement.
{"material": "P6₃mc CdS(0001)A on P-3m1 Ge₂As₂Te₅(0001)", "family": "junctions of semiconductors and insulators", "design": {"substrate": "Ge2As2Te5", "film": "CdS", "fit": 1}, "method": "One abrupt interface between two stoichiometric slabs in vacuum, at 0 K, with the film strained to the substrate. Indices are on the axes of each space group's standard setting. Each crystal was relaxed beforehand in r²SCAN+rVV10 in VASP. The learned potential PET-MAD ranked its faces and endings, and with D3 chose the arrangement, and but for magnetic metals and some other magnets set the film's thinning and inner displacements and each slab's far face, which DFT holds as they are. r²SCAN+rVV10 in our DFT code (PAW, 480 eV, dipole correction) relaxed up to 6 Å on each side of the interface, and the same atoms of each slab alone, for up to three pairs of endings. The values are those of the pair with the highest work of separation less the cost of its two cuts, which is the potential's less what the bare slabs gain in DFT. Band edges are those of the unstrained bulk crystals in HSE06, plus any spin–orbit shift from r²SCAN in VASP, lined up by the atoms' potentials in each slab's middle, and followed to the interface along any field there.", "check_against_measurements": {"summary": "The valence offsets were compared with published measurements on 103 pairs, whatever face was measured, and the conduction offsets on 40, many of them derived from measured gaps. They were 0.91 and 0.93 eV off (root mean square). Half of the valence offsets were within 0.38 eV, but 19 missed by over 1 eV, and the worst by 3.9 eV. Sorted afterwards, those with a face that is said to be made neutral by a partly filled plane, or with a warning of a field, did no better than predicting no change, and those with a gap of over 6 eV were about 1.2 eV off. The work and the dipole are unchecked. About a fifth of the library was added after this comparison: most of its magnets, ordered alloys and semimetals, every crystal of over 24 atoms, and those with Pr, Nd or a noble gas.", "properties": {"valence offset": {"bar": "missed, with a mean error in a change of 0.92 eV, against a bar of 0.35 and 1.76 for predicting no change", "least_change_taken_as_resolved": "0.95 eV"}, "conduction offset": {"bar": "missed, with a mean error in a change of 0.70 eV, against a bar of 0.35 and 1.42 for predicting no change", "least_change_taken_as_resolved": "0.95 eV"}}}, "warnings": ["Spin–orbit coupling may close or invert Ge₂As₂Te₅'s gap, which these edges don't allow for, so they may be out by a few tenths of an eV.", "Nothing tests how far the two crystals would react in time, or whether this interface could be grown. Other faces, endings or oxygen contents can give very different values."], "caution": "Some of these results are doubtful; see the notes after them.", "substrate": {"formula": "Ge2As2Te5", "space_group": "P-3m1", "lattice_lengths_A": [4.111, 4.111, 16.885], "face": "(0001)", "cells_in_the_ending": 1, "outer_planes_before_relaxing": "Te, As at 1.5 Å", "on_the_relaxed_bare_face": "each element's outermost atom lies at a depth of 0.0 Å for Te, 1.5 Å for As and 5.1 Å for Ge", "hse06_gap_eV": 0.45, "r2scan_rvv10_gap_without_spin_orbit_coupling_eV": 0.33, "spin_orbit_coupling_included": true, "bare_ionisation_energy_eV": 4.76, "bare_electron_affinity_eV": 4.31}, "film": {"formula": "CdS", "space_group": "P6_3mc", "lattice_lengths_A": [4.149, 4.149, 6.761], "face": "(0001)A", "cells_in_the_ending": 4, "outer_planes_before_relaxing": "Cd₃, S₄ at 0.8 Å", "on_the_relaxed_bare_face": "each element's outermost atom lies at a depth of 0.0 Å for Cd and 0.1 Å for S", "note": "The lattice lengths are the unstrained crystal's, and the bare levels the strained film's.", "hse06_gap_eV": 2.19, "r2scan_rvv10_gap_without_spin_orbit_coupling_eV": 1.59, "spin_orbit_coupling_included": true, "bare_ionisation_energy_eV": 6.03, "bare_electron_affinity_eV": 3.84}, "fit": "4 cells of CdS(0001)A on 4 of Ge₂As₂Te₅(0001), with [2-1-10] along [11-20], in 58.5 Å² and 128 atoms; the film is strained by −0.9% and −0.9% in the plane and +0.9% along its normal", "values": {"valence_offset_eV": -0.77, "conduction_offset_eV": 0.97, "work_of_separation_J_per_m2": 0.4, "shortest_distance_across_A": 3.16, "interface_dipole_eV": 0.5, "alignment": "straddling (type I), with the lower conduction edge in Ge₂As₂Te₅ and the higher valence edge in Ge₂As₂Te₅"}, "standard_errors": {}, "definitions": {"valence_offset_eV": "The film's valence edge less the substrate's.", "conduction_offset_eV": "The film's conduction edge less the substrate's.", "work_of_separation_J_per_m2": "The energy to part the interface into two relaxed slabs, with the film still strained.", "shortest_distance_across_A": "The shortest distance between an atom of the substrate and one of the film.", "interface_dipole_eV": "How far joining raises the film's levels against the substrate's, from where a common vacuum level puts them."}, "search": ["the learned potential PET-MAD, with D3's dispersion, relaxed 32 placings of 2 pairs of endings, and has a work of separation of 0.43 J/m² for this one", "Ge₂As₂Te₅ ends, before relaxing and in one cell of its face, in Te, As at 1.5 Å", "CdS(0001)A is made neutral by a partly filled outer plane, and ends, before relaxing and in 4 cells of its face, in Cd₃, S₄ at 0.8 Å"], "other_endings": ["in the same DFT with CdS ending in S, Cd₄ at 2.5 Å, which ranks 0.16 J/m² behind: valence offset −1.35 eV, conduction offset +0.39 eV, dipole +0.55 eV and work of separation 0.35 J/m², with a bare ionisation energy of 6.66 eV for CdS and Cd–Te nearest across (its joined cell's furthest atom, of S, moved 2.58 Å; less sure, for a rearranged joined cell and a rearranged bare slab)"], "bonding": "shortest distance across 3.16 Å (Cd–Te, the film's atom first); contacts within 1.17 times their covalent radii and 0.7 Å of both atoms' shortest: Cd–Te 5.1 per nm² at 3.16 Å", "structure": {"cell_A": [[8.222, 0.0, 0.0], [-4.111, 7.12, 0.0], [0.0, 0.0, 69.12]], "symbols": "Te As Te Ge Te Ge Te As Te Te As Te Ge Te Ge Te As Te Te As Te Ge Te Ge Te As Te Te As Te Ge Te Ge Te As Te Te As Te Ge Te Ge Te As Te Te As Te Ge Te Ge Te As Te Te As Te Ge Te Ge Te As Te Te As Te Ge Te Ge Te As Te Cd S S S S Cd Cd Cd Cd S S S S Cd Cd Cd Cd S S S S Cd Cd Cd Cd S S S S Cd Cd Cd Cd S S S S Cd Cd Cd Cd S S S S Cd Cd Cd Cd S S S S Cd Cd Cd", "substrate_atoms": 72, "positions_from_the_learned_potential_A": [[2.06, 1.19, 6.86], [0.0, 0.0, 8.43], [0.0, 2.37, 10.25], [2.06, 1.19, 11.95], [0.0, 0.0, 13.73], [-0.0, 2.37, 15.5], [2.06, 1.19, 17.2], [0.0, 0.0, 19.07], [-0.0, 2.37, 20.6], [2.06, 1.19, 23.74], [0.0, 0.0, 25.27], [-0.0, 2.37, 27.14], [2.06, 1.19, 28.84], [0.0, 0.0, 30.61], [-0.0, 2.37, 32.38], [2.05, 1.19, 34.1], [-0.0, 0.05, 35.94], [-0.01, 2.38, 37.56], [0.0, 4.75, 6.86], [-2.05, 3.56, 8.43], [-2.05, 5.94, 10.25], [-0.0, 4.75, 11.95], [-2.06, 3.56, 13.73], [-2.06, 5.93, 15.5], [-0.0, 4.75, 17.2], [-2.06, 3.56, 19.07], [-2.06, 5.93, 20.6], [-0.0, 4.75, 23.74], [-2.06, 3.56, 25.27], [-2.06, 5.93, 27.14], [-0.0, 4.75, 28.84], [-2.06, 3.56, 30.61], [-2.06, 5.93, 32.38], [-0.0, 4.75, 34.11], [-2.02, 3.53, 35.94], [-2.06, 5.95, 37.44], [6.17, 1.19, 6.86], [4.11, 0.0, 8.43], [4.12, 2.37, 10.25], [6.17, 1.19, 11.95], [-0.0, 7.12, 13.73], [4.11, 2.37, 15.5], [6.17, 1.19, 17.2], [-0.0, 7.12, 19.07], [4.11, 2.37, 20.6], [6.17, 1.19, 23.74], [-0.0, 7.12, 25.27], [4.11, 2.37, 27.14], [6.17, 1.19, 28.84], [-0.0, 7.12, 30.61], [4.11, 2.37, 32.38], [6.17, 1.19, 34.11], [-0.0, 7.11, 35.91], [4.1, 2.37, 37.45], [4.11, 4.75, 6.86], [2.06, 3.56, 8.43], [2.06, 5.94, 10.25], [4.11, 4.75, 11.95], [2.06, 3.56, 13.73], [2.06, 5.93, 15.5], [4.11, 4.75, 17.2], [2.06, 3.56, 19.07], [2.06, 5.93, 20.6], [4.11, 4.75, 23.74], [2.06, 3.56, 25.27], [2.06, 5.93, 27.14], [4.11, 4.75, 28.84], [2.06, 3.56, 30.61], [2.06, 5.93, 32.38], [4.11, 4.75, 34.08], [2.02, 3.53, 35.94], [2.04, 5.94, 37.44], [4.08, 7.11, 62.26], [1.94, 1.14, 61.28], [6.22, 1.14, 61.27], [4.09, 4.83, 61.26], [-0.03, 4.75, 61.45], [-0.03, 2.57, 60.31], [4.08, 2.36, 60.61], [1.86, 5.83, 60.3], [-1.91, 5.84, 60.3], [-0.02, 2.38, 57.81], [4.09, 2.37, 58.0], [2.03, 5.93, 57.8], [-2.07, 5.93, 57.8], [2.03, 1.19, 57.0], [6.14, 1.19, 57.0], [4.09, 4.75, 57.0], [-0.02, 4.75, 57.0], [2.03, 1.19, 54.47], [6.15, 1.19, 54.47], [4.09, 4.75, 54.47], [-0.02, 4.75, 54.47], [-0.02, 2.37, 53.59], [4.09, 2.37, 53.59], [2.03, 5.93, 53.59], [-2.08, 5.93, 53.59], [-0.02, 2.37, 51.06], [4.09, 2.37, 51.06], [2.03, 5.93, 51.06], [-2.08, 5.93, 51.06], [2.03, 1.19, 50.18], [6.14, 1.19, 50.18], [4.09, 4.75, 50.18], [-0.02, 4.75, 50.18], [2.03, 1.19, 47.65], [6.15, 1.19, 47.65], [4.09, 4.75, 47.65], [-0.02, 4.75, 47.65], [-0.02, 2.37, 46.77], [4.09, 2.37, 46.77], [2.03, 5.93, 46.77], [-2.08, 5.93, 46.77], [-0.02, 2.38, 44.28], [4.09, 2.35, 44.23], [2.01, 5.95, 44.23], [-2.05, 5.96, 44.23], [2.0, 1.22, 43.33], [6.19, 1.22, 43.33], [4.09, 4.76, 43.46], [-0.02, 4.7, 43.32], [1.83, 1.33, 40.81], [6.36, 1.33, 40.81], [4.1, 4.77, 40.9], [-0.01, 4.54, 40.8], [4.1, 2.25, 40.58], [1.91, 6.04, 40.57], [-1.94, 6.04, 40.57]], "relaxed_positions_A": [[2.06, 1.19, 6.86], [0.0, 0.0, 8.43], [0.0, 2.37, 10.25], [2.06, 1.19, 11.95], [0.0, 0.0, 13.73], [0.0, 2.37, 15.5], [2.06, 1.19, 17.2], [0.0, 0.0, 19.07], [0.0, 2.37, 20.6], [2.06, 1.19, 23.74], [0.0, 0.0, 25.27], [0.0, 2.37, 27.14], [2.06, 1.19, 28.84], [0.0, 0.0, 30.61], [0.0, 2.37, 32.38], [2.09, 1.17, 34.11], [-0.06, 0.1, 35.97], [0.02, 2.36, 37.58], [0.0, 4.75, 6.86], [-2.05, 3.56, 8.43], [-2.05, 5.94, 10.25], [0.0, 4.75, 11.95], [-2.06, 3.56, 13.73], [-2.06, 5.93, 15.5], [0.0, 4.75, 17.2], [-2.06, 3.56, 19.07], [-2.06, 5.93, 20.6], [0.0, 4.75, 23.74], [-2.06, 3.56, 25.27], [-2.06, 5.93, 27.14], [0.0, 4.75, 28.84], [-2.06, 3.56, 30.61], [-2.06, 5.93, 32.38], [0.04, 4.72, 34.11], [-2.08, 3.57, 35.96], [-2.03, 5.92, 37.47], [6.17, 1.19, 6.86], [4.11, 0.0, 8.43], [4.12, 2.37, 10.25], [6.17, 1.19, 11.95], [0.0, 7.12, 13.73], [4.11, 2.37, 15.5], [6.17, 1.19, 17.2], [0.0, 7.12, 19.07], [4.11, 2.37, 20.6], [6.17, 1.19, 23.74], [0.0, 7.12, 25.27], [4.11, 2.37, 27.14], [6.17, 1.19, 28.84], [0.0, 7.12, 30.61], [4.11, 2.37, 32.38], [6.2, 1.17, 34.11], [-0.06, 7.15, 35.94], [4.13, 2.36, 37.47], [4.11, 4.75, 6.86], [2.06, 3.56, 8.43], [2.06, 5.94, 10.25], [4.11, 4.75, 11.95], [2.06, 3.56, 13.73], [2.06, 5.93, 15.5], [4.11, 4.75, 17.2], [2.06, 3.56, 19.07], [2.06, 5.93, 20.6], [4.11, 4.75, 23.74], [2.06, 3.56, 25.27], [2.06, 5.93, 27.14], [4.11, 4.75, 28.84], [2.06, 3.56, 30.61], [2.06, 5.93, 32.38], [4.15, 4.72, 34.09], [1.94, 3.56, 35.97], [2.08, 5.92, 37.46], [4.1, 7.11, 62.27], [1.97, 1.14, 61.29], [6.24, 1.14, 61.29], [4.11, 4.83, 61.27], [-0.0, 4.75, 61.46], [-0.01, 2.57, 60.32], [4.1, 2.36, 60.62], [1.88, 5.83, 60.31], [-1.89, 5.84, 60.31], [0.0, 2.38, 57.82], [4.11, 2.37, 58.01], [2.05, 5.93, 57.81], [-2.05, 5.93, 57.81], [2.06, 1.19, 57.02], [6.17, 1.19, 57.02], [4.11, 4.75, 57.02], [0.0, 4.75, 57.02], [2.06, 1.19, 54.48], [6.17, 1.19, 54.48], [4.11, 4.75, 54.48], [0.0, 4.75, 54.48], [0.0, 2.37, 53.6], [4.11, 2.37, 53.6], [2.06, 5.93, 53.6], [-2.05, 5.93, 53.6], [0.0, 2.37, 51.07], [4.11, 2.37, 51.07], [2.06, 5.93, 51.07], [-2.05, 5.93, 51.07], [2.06, 1.19, 50.19], [6.17, 1.19, 50.19], [4.11, 4.75, 50.19], [0.0, 4.75, 50.19], [2.06, 1.19, 47.66], [6.17, 1.19, 47.66], [4.11, 4.75, 47.66], [0.0, 4.75, 47.66], [0.0, 2.37, 46.78], [4.11, 2.37, 46.78], [2.06, 5.93, 46.78], [-2.05, 5.93, 46.78], [-0.0, 2.38, 44.29], [4.11, 2.34, 44.23], [2.03, 5.95, 44.24], [-2.03, 5.95, 44.23], [2.0, 1.22, 43.33], [6.21, 1.21, 43.34], [4.11, 4.75, 43.46], [-0.0, 4.7, 43.33], [1.86, 1.31, 40.8], [6.4, 1.3, 40.81], [4.14, 4.74, 40.89], [0.03, 4.5, 40.81], [4.13, 2.21, 40.62], [1.95, 6.0, 40.62], [-1.9, 6.01, 40.62]], "largest_force_eV_per_A": 0.011}, "notes_on_the_results": {"warnings": ["CdS's bare levels, and so the dipole, are those of its partly filled plane, and may be far from a real surface's. So may the line-up, where the crystals hardly bond."]}, "run_times": ["structure search with the learned potential PET-MAD and D3 (128 atoms): 227 s on 16 vCPUs (AMD EPYC).", "r²SCAN+rVV10 potentials and edges of a bulk crystal in our DFT code, 2 runs (4 to 9 atoms): 5 to 10 s each on 16 vCPUs (Intel Xeon).", "HSE06 band edges of a bulk crystal in our DFT code, 2 runs (4 to 9 atoms): 16 to 23 s each on 16 vCPUs (Intel Xeon).", "r²SCAN+rVV10 relaxation of a slab in our DFT code, 5 runs (56 to 128 atoms): 43 to 825 s each on 16 vCPUs (Intel Xeon).", "r²SCAN+rVV10 single point of a slab in our DFT code, 5 runs (56 to 128 atoms): 57 to 781 s each on 16 vCPUs (Intel Xeon)."]}